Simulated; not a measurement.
{"formula": "TiNbGa6", "space_group": "P4/mmm", "property": "orbital make-up of the electronic states", "method": {"name": "r²SCAN, with Löwdin's projections of the states", "program": "our DFT code", "known_error": "In our tests on 61 crystals, our DFT code and VASP agreed within 0.05 eV on a centre and 1 point on a share nine times in ten, but another choice of orbitals often changes a share by 10 to 60% of itself, and typically moves a centre by 0.1 eV, or by 0.3 for an early metal's d and 0.7 for a metal's p."}, "notes": ["Our DFT code projects the states on free atoms' orbitals, made orthogonal by Löwdin's method, and our own script averages over energy, so counts and shares are approximate.", "A shell's centre is the mean energy of the middle 80% of its filled states, over all its element's atoms, and its marks are the means around their 10% and 90% points. Its count includes its share of the bonds, so a formally empty shell has one too.", "Energies are from the Fermi level, and states are counted down to −17 eV. A shell may have gaps between its marks, so its centre is a mean and needn't be a level. Weight in a distant band can pull a mark far out, and the centre too.", "Densities of states are of both spins, and are converged to about 5%, except beside narrow peaks and in dips. Those at the Fermi level are averaged over about 0.1 eV, so beside a steep edge they take in its tail.", "The rest of the states lies in shells that aren't named, such as most elements' outer s, or in no orbital, as between the atoms. Most metals' empty p shells aren't projected on, so their neighbours' counts and shares take in part of that weight."], "structure": {"cell": {"a": 3.771, "c": 8.745}, "sites": [["Ti", "1a", 0, 0, 0], ["Nb", "1d", 0.5, 0.5, 0.5], ["Ga", "1b", 0, 0, 0.5], ["Ga", "1c", 0.5, 0.5, 0], ["Ga", "4i", 0, 0.5, 0.2474]], "relaxed_in": "r²SCAN", "starting_structure": "a guess, made by putting other elements into another crystal's structure, and relaxing or resizing it with learned potentials"}, "values": {"filled_shells": {"Ti 3d": {"electrons_per_atom": 3.1, "centre_eV": -1.68, "lower_mark_eV": -5.2, "upper_mark_eV": -0.4}, "Nb 4d": {"electrons_per_atom": 4.6, "centre_eV": -2.49, "lower_mark_eV": -6.4, "upper_mark_eV": -0.6}, "Ga 4s": {"electrons_per_atom": 1.0, "centre_eV": -6.66, "lower_mark_eV": -10.6, "upper_mark_eV": -2.6}, "Ga 4p": {"electrons_per_atom": 2.1, "centre_eV": -4.14, "lower_mark_eV": -9.2, "upper_mark_eV": -1.2}}, "states_at_the_fermi_level_per_eV_per_atom": 0.2, "mean_states_per_eV_per_atom_in_ranges_from_the_fermi_level": {"−1.5 to 0 eV": 0.43, "−0.3 to 0 eV": 0.23, "0 to 0.3 eV": 0.22, "0 to 1.5 eV": 0.37}, "shares_at_the_fermi_level_percent": {"Ti 3d": 41, "Nb 4d": 30, "Ga 4p": 24, "Ga 4s": 2, "the rest": 2}, "states_at_the_fermi_level_per_eV_per_atom_of_its_element": {"Ti 3d": 0.67, "Nb 4d": 0.49, "Ga 4s": 0.007, "Ga 4p": 0.066}}, "ground_state": {"method": "r²SCAN", "program": "our DFT code", "energy_above_hull_meV_per_atom": 0, "magnetic_order": "none"}, "notes_on_the_results": {"notes": ["Within 1.5 eV of the Fermi level the density of states, per eV and atom and averaged over about 0.1 eV, is highest (0.79) at the upper end of that range. Within 1.5 eV of the Fermi level it is lowest (0.16) at +0.70 eV."]}, "run_times": {"this_property": ["Our DFT code, r²SCAN single point with density of states (8 atoms, 400 k-points, 2,312-point k-mesh for the density of states): 14 s on 16 vCPUs (AMD EPYC)."]}}